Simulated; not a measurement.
{"formula": "Li4VN3", "space_group": "Ibca", "property": "orbital make-up of the electronic states", "method": {"name": "r²SCAN, with Löwdin's projections of the states", "program": "our DFT code", "known_error": "In our tests on 61 crystals, our DFT code and VASP agreed within 0.05 eV on a centre and 1 point on a share nine times in ten, but another choice of orbitals often changes a share by 10 to 60% of itself, and typically moves a centre by 0.1 eV, or by 0.3 for an early metal's d and 0.7 for a metal's p."}, "notes": ["Our DFT code projects the states on free atoms' orbitals, made orthogonal by Löwdin's method, and our own script averages over energy, so counts and shares are approximate.", "A shell's centre is the mean energy of the middle 80% of its filled states, over all its element's atoms, and its marks are the means around their 10% and 90% points. Its count includes its share of the bonds, so a formally empty shell has one too.", "What a shell has below the lowest energy that is counted, as in the 2s bands of N, O and F, is left out, so its count can be short.", "Energies are from the valence-band top, and states are counted down to −12 eV. A shell may have gaps between its marks, so its centre is a mean and needn't be a level. Weight in a distant band can pull a mark far out, and the centre too.", "The shares of the highest filled and the lowest empty state are means over any states that are degenerate with them. Those within 0.3 eV can differ, since a flatter band nearby can outweigh that state.", "The rest of the states lies in shells that aren't named, such as most elements' outer s, or in no orbital, as between the atoms. Most metals' empty p shells aren't projected on, so their neighbours' counts and shares take in part of that weight.", "The remaining notes are on the crystal's structure and ground state.", "The gap in r²SCAN is typically 20 to 30% too narrow, by our tests."], "structure": {"cell": {"a": 4.781, "b": 9.319, "c": 13.487}, "sites": [["Li", "8c", 0.1109, 0, 0.25], ["Li", "8e", 0, 0.25, 0.2244], ["Li", "16f", 0.0384, 0.035, 0.0811], ["V", "8e", 0, 0.25, 0.419], ["N", "8d", 0.25, 0.356, 0], ["N", "16f", 0.1644, 0.1264, 0.8394]], "relaxed_in": "r²SCAN", "starting_structure": "a guess, made by putting other elements into another crystal's structure, and relaxing or resizing it with learned potentials"}, "values": {"filled_shells": {"V 3d": {"electrons_per_atom": 3.2, "centre_eV": -2.53, "lower_mark_eV": -3.3, "upper_mark_eV": -1.3}, "N 2p": {"electrons_per_atom": 4.5, "centre_eV": -1.8, "lower_mark_eV": -3.2, "upper_mark_eV": -0.3}}, "shares_within_0.3_eV_of_the_valence_band_top_percent": {"N 2p": 93, "V 3d": 2, "the rest": 5}, "shares_within_0.3_eV_of_the_conduction_band_bottom_percent": {"V 3d": 76, "N 2p": 12, "the rest": 12}, "shares_of_the_highest_filled_state_percent": {"N 2p": 95, "V 3d": 2, "the rest": 4}, "shares_of_the_lowest_empty_state_percent": {"V 3d": 79, "N 2p": 7, "the rest": 15}}, "ground_state": {"method": "r²SCAN", "program": "our DFT code", "energy_above_hull_meV_per_atom": 0, "magnetic_order": "none"}, "run_times": {"this_property": ["Our DFT code, r²SCAN single point with density of states (32 atoms, 6×6×6 k-mesh, 13×13×13 k-mesh for the density of states): 1.9 min on 16 vCPUs (Intel Xeon)."]}}